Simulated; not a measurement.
{"material": "Pn-3m Cu₂O(111) on I4₁/amd YVO₄(110)", "family": "junctions of semiconductors and insulators", "design": {"substrate": "YVO4", "film": "Cu2O", "fit": 1}, "method": "One abrupt interface between two stoichiometric slabs in vacuum, at 0 K, with the film strained to the substrate. Indices are on the axes of each space group's standard setting. Each crystal was relaxed beforehand in r²SCAN+rVV10 in VASP. The learned potential PET-MAD ranked its faces and endings, and with D3 chose the arrangement, and but for magnetic metals and some other magnets set the film's thinning and inner displacements and each slab's far face, which DFT holds as they are. r²SCAN+rVV10 in our DFT code (PAW, 480 eV, dipole correction) relaxed up to 6 Å on each side of the interface, and the same atoms of each slab alone, for up to three pairs of endings. The values are those of the pair with the highest work of separation less the cost of its two cuts, which is the potential's less what the bare slabs gain in DFT. Band edges are those of the unstrained bulk crystals in HSE06, plus any spin–orbit shift from r²SCAN in VASP, lined up by the atoms' potentials in each slab's middle, and followed to the interface along any field there.", "check_against_measurements": {"summary": "The valence offsets were compared with published measurements on 103 pairs, whatever face was measured, and the conduction offsets on 40, many of them derived from measured gaps. They were 0.91 and 0.93 eV off (root mean square). Half of the valence offsets were within 0.38 eV, but 19 missed by over 1 eV, and the worst by 3.9 eV. Sorted afterwards, those with a face that is said to be made neutral by a partly filled plane, or with a warning of a field, did no better than predicting no change, and those with a gap of over 6 eV were about 1.2 eV off. The work and the dipole are unchecked. About a fifth of the library was added after this comparison: most of its magnets, ordered alloys and semimetals, every crystal of over 24 atoms, and those with Pr, Nd or a noble gas.", "properties": {"valence offset": {"bar": "missed, with a mean error in a change of 0.92 eV, against a bar of 0.35 and 1.76 for predicting no change", "least_change_taken_as_resolved": "0.95 eV"}, "conduction offset": {"bar": "missed, with a mean error in a change of 0.70 eV, against a bar of 0.35 and 1.42 for predicting no change", "least_change_taken_as_resolved": "0.95 eV"}}}, "known_limit": "Our DFT code often warns that a k-mesh, which is shifted off Γ, lacks the crystal's symmetry. For 107 bulk crystals with that warning, the HSE06 gaps were within 0.1 eV of VASP's. Its effect on the slabs is untested.", "warnings": ["Nothing tests how far the two crystals would react in time, or whether this interface could be grown. Other faces, endings or oxygen contents can give very different values."], "caution": "Some of these results are doubtful; see the notes after them.", "substrate": {"formula": "YVO4", "space_group": "I4_1/amd", "lattice_lengths_A": [7.104, 7.104, 6.284], "face": "(110)", "cells_in_the_ending": 1, "outer_planes_before_relaxing": "O₂, YV at 0.9 Å, O₂ at 1.9 Å, O₂ at 2.5 Å", "on_the_relaxed_bare_face": "each element's outermost atom lies at a depth of 0.0 Å for O, 0.9 Å for V and 1.1 Å for Y", "hse06_gap_eV": 4.45, "r2scan_rvv10_gap_without_spin_orbit_coupling_eV": 3.3, "spin_orbit_coupling_included": true, "bare_ionisation_energy_eV": 8.8, "bare_electron_affinity_eV": 4.35}, "film": {"formula": "Cu2O", "space_group": "Pn-3m", "lattice_lengths_A": [4.24, 4.24, 4.24], "face": "(111)", "cells_in_the_ending": 1, "outer_planes_before_relaxing": "O, Cu₄ at 0.6 Å, O at 1.2 Å, O at 2.4 Å", "on_the_relaxed_bare_face": "each element's outermost atom lies at a depth of 0.0 Å for O and 0.6 Å for Cu", "note": "The lattice lengths are the unstrained crystal's, and the bare levels the strained film's.", "hse06_gap_eV": 1.95, "r2scan_rvv10_gap_without_spin_orbit_coupling_eV": 0.79, "spin_orbit_coupling_included": true, "bare_ionisation_energy_eV": 5.71, "bare_electron_affinity_eV": 3.76}, "fit": "1 cell of Cu₂O(111) on 1 of YVO₄(110), with [1-10] along [1-1-1], in 31.6 Å² and 102 atoms; the film is strained by +4.8% and −3.3% in the plane and −1.4% along its normal", "values": {"valence_offset_eV": 3.08, "conduction_offset_eV": 0.58, "work_of_separation_J_per_m2": 1.36, "shortest_distance_across_A": 1.85, "interface_dipole_eV": -0.01, "alignment": "staggered (type II), with the lower conduction edge in YVO₄ and the higher valence edge in Cu₂O"}, "standard_errors": {}, "definitions": {"valence_offset_eV": "The film's valence edge less the substrate's.", "conduction_offset_eV": "The film's conduction edge less the substrate's.", "work_of_separation_J_per_m2": "The energy to part the interface into two relaxed slabs, with the film still strained.", "shortest_distance_across_A": "The shortest distance between an atom of the substrate and one of the film.", "interface_dipole_eV": "How far joining raises the film's levels against the substrate's, from where a common vacuum level puts them."}, "search": ["the learned potential PET-MAD, with D3's dispersion, relaxed 32 placings, and has a work of separation of 1.48 J/m² for this one", "YVO₄ ends, before relaxing and in one cell of its face, in O₂, YV at 0.9 Å, O₂ at 1.9 Å, O₂ at 2.5 Å", "Cu₂O ends, before relaxing and in one cell of its face, in O, Cu₄ at 0.6 Å, O at 1.2 Å, O at 2.4 Å"], "other_endings": [], "bonding": "shortest distance across 1.85 Å (Cu–O, the film's atom first); contacts within 1.17 times their covalent radii and 0.7 Å of both atoms' shortest: Cu–O 6.3 per nm² at 1.85–2.21 Å, O–Y 3.2 per nm² at 2.27 Å", "structure": {"cell_A": [[5.925, 0.0, 0.0], [-2.593, 5.327, 0.0], [0.0, 0.0, 56.0]], "symbols": "O O Y V O O O O Y V O O O O Y V O O O O Y V O O O O Y V O O O O Y V O O O O Y V O O O O Y V O O O Cu Cu Cu Cu O O Cu Cu Cu Cu O O Cu Cu Cu Cu O O Cu Cu Cu Cu O O Cu Cu Cu Cu O O Cu Cu Cu Cu O O Cu Cu Cu Cu O O Cu Cu Cu Cu O O Cu Cu Cu Cu O", "substrate_atoms": 48, "positions_from_the_learned_potential_A": [[4.62, 1.21, 7.47], [-1.27, 4.11, 7.46], [2.96, 0.0, 8.56], [4.63, 2.66, 8.33], [3.19, 2.3, 9.28], [0.13, 3.03, 9.29], [1.38, 0.42, 10.05], [1.95, 4.91, 10.06], [1.67, 2.66, 10.92], [-0.0, 0.0, 10.97], [-0.2, 1.41, 11.89], [3.53, 3.91, 11.89], [0.57, 3.91, 12.54], [2.76, 1.41, 12.54], [-1.3, 2.66, 13.47], [2.96, 0.0, 13.47], [-1.0, 4.89, 14.4], [4.33, 0.44, 14.4], [3.03, 3.1, 15.05], [0.3, 2.23, 15.05], [-0.0, 0.0, 15.98], [1.67, 2.66, 15.98], [1.46, 4.08, 16.91], [1.87, 1.24, 16.91], [4.84, 1.24, 17.57], [-1.5, 4.08, 17.57], [2.96, 0.0, 18.49], [-1.3, 2.66, 18.49], [3.26, 2.23, 19.42], [0.07, 3.1, 19.42], [1.37, 0.44, 20.08], [1.96, 4.89, 20.08], [1.67, 2.66, 21.01], [0.0, 0.0, 21.01], [-0.2, 1.41, 21.96], [3.54, 3.91, 21.94], [0.6, 3.9, 22.65], [2.77, 1.41, 22.62], [4.62, 2.66, 23.51], [0.38, 5.32, 23.54], [-1.0, 4.88, 24.45], [4.29, 0.45, 24.51], [3.01, 3.19, 25.1], [0.2, 2.21, 25.19], [-2.54, 5.33, 25.96], [1.64, 2.68, 26.01], [1.4, 4.07, 27.03], [1.97, 1.25, 26.81], [0.6, 2.83, 48.54], [3.43, 3.92, 47.65], [-0.87, 2.03, 47.88], [0.88, 4.51, 47.92], [2.06, 1.95, 47.95], [3.57, 0.98, 47.47], [-2.16, 5.05, 46.15], [3.51, 1.24, 45.63], [2.29, 4.19, 45.43], [0.65, 1.46, 45.61], [-0.68, 4.15, 45.55], [0.79, 3.2, 45.03], [3.5, 1.51, 43.8], [0.71, 3.25, 43.22], [2.01, 0.59, 43.22], [3.67, 3.25, 43.22], [4.97, 0.59, 43.22], [-2.07, 5.0, 42.64], [0.66, 3.29, 41.39], [-2.13, 5.03, 40.81], [-0.83, 2.37, 40.81], [0.83, 5.03, 40.81], [2.13, 2.37, 40.81], [3.6, 1.44, 40.23], [-2.18, 5.06, 38.97], [3.55, 1.48, 38.4], [2.26, 4.14, 38.4], [0.59, 1.48, 38.4], [-0.71, 4.14, 38.4], [0.77, 3.22, 37.82], [3.5, 1.51, 36.56], [0.71, 3.25, 35.98], [2.01, 0.59, 35.98], [3.67, 3.25, 35.98], [4.97, 0.59, 35.98], [-2.07, 5.0, 35.41], [0.66, 3.29, 34.15], [-2.13, 5.03, 33.57], [-0.83, 2.37, 33.57], [0.83, 5.03, 33.57], [2.13, 2.37, 33.57], [3.61, 1.44, 33.03], [-2.2, 5.08, 31.75], [3.55, 1.5, 31.2], [2.24, 4.12, 31.2], [0.57, 1.48, 31.11], [-0.73, 4.15, 31.15], [0.75, 3.23, 30.56], [3.51, 1.53, 29.38], [0.99, 3.69, 28.78], [1.99, 0.54, 28.86], [3.68, 3.31, 28.96], [5.05, 0.58, 29.01], [-2.1, 4.97, 28.21]], "relaxed_positions_A": [[4.62, 1.21, 7.47], [-1.27, 4.11, 7.46], [2.96, 0.0, 8.56], [4.63, 2.66, 8.33], [3.19, 2.3, 9.28], [0.13, 3.03, 9.29], [1.38, 0.42, 10.05], [1.95, 4.91, 10.06], [1.67, 2.66, 10.92], [-0.0, 0.0, 10.97], [-0.2, 1.41, 11.89], [3.53, 3.91, 11.89], [0.57, 3.91, 12.54], [2.76, 1.41, 12.54], [-1.3, 2.66, 13.47], [2.96, 0.0, 13.47], [-1.0, 4.89, 14.4], [4.33, 0.44, 14.4], [3.03, 3.1, 15.05], [0.3, 2.23, 15.05], [0.0, 0.0, 15.98], [1.67, 2.66, 15.98], [1.46, 4.08, 16.91], [1.87, 1.24, 16.91], [4.84, 1.24, 17.57], [-1.5, 4.08, 17.57], [2.96, 0.0, 18.49], [-1.3, 2.66, 18.49], [3.26, 2.23, 19.42], [0.07, 3.1, 19.42], [1.37, 0.44, 20.08], [1.96, 4.89, 20.08], [1.67, 2.66, 21.01], [0.0, 0.0, 21.01], [-0.21, 1.41, 21.94], [3.55, 3.91, 21.92], [0.6, 3.9, 22.61], [2.76, 1.41, 22.59], [4.62, 2.66, 23.52], [0.37, 5.32, 23.52], [-1.0, 4.89, 24.43], [4.29, 0.44, 24.49], [3.03, 3.2, 25.07], [0.2, 2.2, 25.16], [-2.54, 5.32, 25.99], [1.65, 2.67, 25.98], [1.41, 4.05, 27.0], [1.98, 1.25, 26.78], [0.59, 2.85, 48.55], [3.42, 3.93, 47.66], [-0.88, 2.04, 47.89], [0.87, 4.53, 47.93], [2.06, 1.96, 47.96], [3.56, 1.0, 47.48], [-2.16, 5.06, 46.16], [3.5, 1.25, 45.64], [2.28, 4.2, 45.44], [0.64, 1.47, 45.62], [-0.69, 4.16, 45.56], [0.78, 3.21, 45.04], [3.49, 1.53, 43.81], [0.7, 3.27, 43.23], [2.0, 0.6, 43.23], [3.67, 3.27, 43.23], [4.96, 0.6, 43.23], [-2.08, 5.01, 42.65], [0.65, 3.3, 41.4], [-2.14, 5.04, 40.82], [-0.84, 2.38, 40.82], [0.83, 5.04, 40.82], [2.12, 2.38, 40.82], [3.6, 1.46, 40.24], [-2.19, 5.08, 38.98], [3.54, 1.49, 38.41], [2.25, 4.15, 38.4], [0.58, 1.49, 38.41], [-0.72, 4.16, 38.41], [0.76, 3.23, 37.83], [3.49, 1.53, 36.57], [0.7, 3.27, 35.99], [2.0, 0.6, 35.99], [3.67, 3.27, 35.99], [4.96, 0.6, 35.99], [-2.08, 5.01, 35.42], [0.65, 3.3, 34.16], [-2.14, 5.04, 33.58], [-0.84, 2.38, 33.58], [0.83, 5.04, 33.58], [2.12, 2.38, 33.58], [3.6, 1.46, 33.03], [-2.2, 5.08, 31.76], [3.54, 1.51, 31.2], [2.22, 4.14, 31.2], [0.58, 1.49, 31.13], [-0.72, 4.17, 31.15], [0.74, 3.23, 30.54], [3.51, 1.54, 29.38], [0.99, 3.68, 28.76], [1.98, 0.57, 28.88], [3.69, 3.31, 28.95], [5.04, 0.59, 29.0], [-2.11, 4.98, 28.2]], "largest_force_eV_per_A": 0.025}, "notes_on_the_results": {"warnings": ["Alone, the slab of Cu₂O has rearranged, moving an atom of Cu by 1.3 Å. Its bare levels are that slab's, and the work is measured against it."]}, "run_times": ["structure search with the learned potential PET-MAD and D3 (102 atoms): 295 s on 16 vCPUs (Intel Xeon).", "r²SCAN+rVV10 potentials and edges of a bulk crystal in our DFT code, 2 runs (6 to 12 atoms): 6 to 9 s each on 16 vCPUs (AMD EPYC).", "HSE06 band edges of a bulk crystal in our DFT code, 2 runs (6 to 12 atoms): 9 to 21 s each on 16 vCPUs (AMD EPYC, Intel Xeon).", "r²SCAN+rVV10 relaxation of a slab in our DFT code, 3 runs (48 to 102 atoms): 39 to 290 s each on 16 vCPUs (AMD EPYC).", "r²SCAN+rVV10 single point of a slab in our DFT code, 3 runs (48 to 102 atoms): 17 to 173 s each on 16 vCPUs (AMD EPYC)."]}